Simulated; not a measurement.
{"material": "Pm-3m FeNi₃(111) on P4₁2₁2 TeO₂(101)", "family": "metals on semiconductors and insulators", "design": {"substrate": "TeO2", "film": "FeNi3", "fit": 1}, "method": "One abrupt interface between two stoichiometric slabs in vacuum, at 0 K, with the film strained to the substrate. Each crystal was relaxed beforehand in r²SCAN+rVV10 in VASP. The learned potential PET-MAD ranked its faces and endings, and with D3 chose the arrangement, and but for a ferromagnet set the film's thinning and inner displacements and each slab's far face, which DFT holds as they are. r²SCAN+rVV10 in our DFT code (PAW, 480 eV, dipole correction) relaxed up to 6 Å on each side of the interface, and the same atoms of each slab alone, for up to three pairs of endings. The values are those of the pair with the highest work of separation less what its two cuts cost in the potential. Band edges are those of the unstrained bulk crystals in HSE06, plus any spin–orbit shift from r²SCAN in VASP, lined up by the atoms' potentials in each slab's middle, and followed to the interface along any field there.", "check_against_measurements": {"summary": "The barriers were compared with published measurements on 249 pairs, whatever face was measured and with a pair's two barriers related by its measured gap, and were 0.45 eV off for electrons and 0.53 for holes (root mean square), with the largest misses on wide gaps. Their differences between two substrates under one metal beat predicting none, though for electrons only narrowly without the gaps of over 5 eV, but those between two metals on one substrate didn't: they were 0.44 eV off against 0.38, though 70% of those measured at 0.2 eV or more had the right sign. The works were compared with those of 62 pairs, mostly from liquid drops on ceramics or glass and then raised by 28% (the median by which the solid metals' calculated surface energies exceed their liquids' measured surface tensions), and were 0.76 J/m² too high on average, most of all on nitrides, SiC and diamond, and their differences were worse than predicting none (1.04 against 0.54 J/m²). The dipole is unchecked. Where two metals' barriers were calculated to differ by 0.65 eV or more, the measured difference was typically a third of that, so a ranking of metals is the calculation's, and may not hold in real contacts. The 25 electron barriers that were calculated at 0.6 eV or less, with 1.5 eV or more for holes, were 0.5 eV too low on average. About a fifth of the library was added after this comparison: most of its magnets, ordered alloys and semimetals, every crystal of over 24 atoms, and those with Pr, Nd or a noble gas. Eleven electron barriers with those metals, seven of them Cr's, were then 0.77 eV off, or 0.43 without Cr on BN, which was 2.2 eV too low. Three more were stopped unfinished.", "properties": {"electron barrier": {"bar": "missed, with an error in a change of substrate of 0.63 eV, against a bar of 0.40 and 1.31 for predicting no change", "least_change_taken_as_resolved": "0.65 eV"}, "hole barrier": {"bar": "missed, with an error in a change of substrate of 0.80 eV, against a bar of 0.40 and 1.71 for predicting no change", "least_change_taken_as_resolved": "0.8 eV"}}, "failed": {"a barrier's change between two metals on one substrate": "an error of 0.44 eV, against a bar of 0.40 and 0.38 for predicting no change", "work of separation": "an error in a change of 1.04 J/m², against a bar of 0.45 and 0.54 for predicting no change"}}, "warnings": ["Nothing tests whether the two crystals would react, or whether this interface could be grown. Other faces, endings or oxygen contents can give very different values."], "caution": "Some of these results are doubtful; see the notes after them.", "substrate": {"formula": "TeO2", "space_group": "P4_12_12", "lattice_lengths_A": [4.776, 4.776, 7.6], "face": "(101)", "cells_in_the_ending": 1, "outer_planes_before_relaxing": "TeO₂, TeO at 0.9 Å, O at 1.2 Å, TeO at 1.7 Å", "hse06_gap_eV": 4.13, "spin_orbit_coupling_included": true, "bare_ionisation_energy_eV": 7.07, "bare_electron_affinity_eV": 2.94}, "film": {"formula": "FeNi3", "space_group": "Pm-3m", "lattice_lengths_A": [3.505, 3.505, 3.505], "face": "(111)", "cells_in_the_ending": 1, "outer_planes_before_relaxing": "FeNi₃, FeNi₃ at 2.0 Å", "bare_work_function_eV": 5.1}, "fit": "2 cells of FeNi₃(111) on 1 of TeO₂(101), with [10-1] along [010], in 42.9 Å² and 108 atoms; the film is strained by +4.6% and −3.6% in the plane and −0.5% along its normal", "values": {"electron_barrier_eV": 2.2, "hole_barrier_eV": 1.93, "work_of_separation_J_per_m2": 1.48, "shortest_distance_across_A": 1.84, "interface_dipole_eV": -0.04}, "standard_errors": {}, "definitions": {"electron_barrier_eV": "The substrate's conduction edge less the Fermi level.", "hole_barrier_eV": "The Fermi level less the substrate's valence edge.", "work_of_separation_J_per_m2": "The energy to part the interface into two relaxed slabs, with the film still strained.", "shortest_distance_across_A": "The shortest distance between an atom of the substrate and one of the film.", "interface_dipole_eV": "How far joining raises the film's levels against the substrate's, from where a common vacuum level puts them."}, "search": ["the learned potential PET-MAD, with D3's dispersion, relaxed 32 placings, and has a work of separation of 1.95 J/m² for this one", "TeO₂ ends, before relaxing and in one cell of its face, in TeO₂, TeO at 0.9 Å, O at 1.2 Å, TeO at 1.7 Å", "FeNi₃ ends, before relaxing and in one cell of its face, in FeNi₃, FeNi₃ at 2.0 Å", "the potential has no spin, and was given Cr in place of Fe", "in the search, ferromagnetic FeNi₃ kept its bulk's structure throughout"], "other_endings": [], "bonding": "shortest distance across 1.84 Å (Ni–O, the film's atom first); contacts within 1.17 times their covalent radii and 0.7 Å of both atoms' shortest: Ni–O 4.7 per nm² at 1.84 Å, Fe–O 4.7 per nm² at 1.89 Å, Ni–Te 7.0 per nm² at 2.47–2.80 Å", "structure": {"cell_A": [[4.776, 0.0, 0.0], [0.0, 8.976, 0.0], [0.0, 0.0, 44.8]], "symbols": "Te O O O Te O O Te O O O Te Te O O O Te O O Te O O O Te Te O O O Te O O Te O O O Te Te O O O Te O O Te O O O Te Te O O O Te O O Te O O O Te Fe Ni Ni Ni Fe Ni Ni Ni Fe Ni Ni Ni Fe Ni Ni Ni Fe Ni Ni Ni Fe Ni Ni Ni Fe Ni Ni Ni Fe Ni Ni Ni Fe Ni Ni Ni Fe Ni Ni Ni Fe Ni Ni Ni Fe Ni Ni Ni", "substrate_atoms": 60, "positions_from_the_learned_potential_A": [[4.73, 7.47, 6.68], [0.72, 5.41, 6.83], [3.87, 0.23, 6.58], [4.03, 2.97, 7.08], [2.68, 1.7, 7.41], [3.37, 6.71, 7.76], [1.03, 8.15, 8.17], [0.17, 4.39, 8.31], [1.56, 3.12, 8.56], [1.62, 5.57, 9.46], [3.11, 1.05, 9.15], [2.27, 7.32, 9.45], [4.69, 1.4, 10.6], [0.66, 7.74, 10.76], [4.13, 3.18, 10.81], [3.63, 5.8, 11.31], [2.5, 4.29, 11.62], [3.54, 0.51, 11.82], [1.16, 1.86, 12.24], [0.11, 7.05, 12.44], [1.23, 5.57, 12.73], [1.73, 8.14, 13.25], [3.04, 3.69, 13.32], [2.28, 0.96, 13.45], [4.67, 3.95, 14.65], [0.66, 1.22, 14.78], [4.12, 5.74, 14.85], [3.62, 8.32, 15.37], [2.5, 6.83, 15.66], [3.54, 3.05, 15.86], [1.16, 4.4, 16.28], [0.11, 0.62, 16.49], [1.23, 8.11, 16.77], [1.73, 1.71, 17.3], [3.04, 6.23, 17.36], [2.28, 3.5, 17.5], [4.67, 6.49, 18.69], [0.66, 3.76, 18.83], [4.12, 8.29, 18.89], [3.62, 1.88, 19.42], [2.5, 0.4, 19.7], [3.54, 5.59, 19.91], [1.16, 6.94, 20.33], [0.15, 3.16, 20.56], [1.2, 1.61, 20.85], [1.77, 4.16, 21.34], [3.07, 8.78, 21.43], [2.24, 6.0, 21.57], [4.39, 8.94, 22.96], [0.54, 6.25, 22.69], [3.58, 1.38, 23.85], [4.01, 4.05, 23.77], [2.49, 3.32, 24.55], [3.34, 7.56, 23.72], [0.78, 7.94, 24.92], [0.04, 6.09, 24.53], [1.81, 5.14, 24.89], [0.25, 6.11, 27.06], [3.16, 3.16, 26.4], [2.32, 8.74, 26.12], [0.25, 1.47, 38.22], [1.45, 8.2, 38.22], [2.64, 1.47, 38.22], [3.83, 8.2, 38.22], [2.64, 8.95, 36.2], [1.45, 2.22, 36.2], [0.25, 8.95, 36.2], [3.83, 2.22, 36.2], [2.64, 2.97, 34.19], [3.83, 0.72, 34.19], [0.25, 2.97, 34.19], [1.45, 0.72, 34.19], [0.25, 1.47, 32.18], [1.45, 8.2, 32.18], [2.64, 1.47, 32.18], [3.83, 8.2, 32.18], [2.64, 8.95, 30.16], [1.45, 2.22, 30.16], [0.25, 8.95, 30.16], [3.83, 2.22, 30.16], [2.64, 2.97, 28.15], [3.83, 0.72, 28.15], [2.64, 7.46, 28.15], [1.45, 0.72, 28.15], [2.64, 5.96, 38.22], [3.83, 3.72, 38.22], [0.25, 5.96, 38.22], [1.45, 3.72, 38.22], [0.25, 4.46, 36.2], [3.83, 6.71, 36.2], [2.64, 4.46, 36.2], [1.45, 6.71, 36.2], [0.25, 7.46, 34.19], [1.45, 5.21, 34.19], [2.64, 7.46, 34.19], [3.83, 5.21, 34.19], [2.64, 5.96, 32.18], [3.83, 3.72, 32.18], [0.25, 5.96, 32.18], [1.45, 3.72, 32.18], [0.25, 4.46, 30.16], [3.83, 6.71, 30.16], [2.64, 4.46, 30.16], [1.45, 6.71, 30.16], [0.25, 7.46, 28.15], [1.45, 5.21, 28.15], [0.25, 2.97, 28.15], [3.83, 5.21, 28.15]], "relaxed_positions_A": [[4.73, 7.47, 6.68], [0.72, 5.41, 6.83], [3.87, 0.23, 6.58], [4.03, 2.97, 7.08], [2.68, 1.7, 7.41], [3.37, 6.71, 7.76], [1.03, 8.15, 8.17], [0.17, 4.39, 8.31], [1.56, 3.12, 8.56], [1.62, 5.57, 9.46], [3.11, 1.05, 9.15], [2.27, 7.32, 9.45], [4.69, 1.4, 10.6], [0.66, 7.74, 10.76], [4.13, 3.18, 10.81], [3.63, 5.8, 11.31], [2.5, 4.29, 11.62], [3.54, 0.51, 11.82], [1.16, 1.86, 12.24], [0.11, 7.05, 12.44], [1.23, 5.57, 12.73], [1.73, 8.14, 13.25], [3.04, 3.69, 13.32], [2.28, 0.96, 13.45], [4.67, 3.95, 14.65], [0.66, 1.22, 14.78], [4.12, 5.74, 14.85], [3.62, 8.32, 15.37], [2.5, 6.83, 15.66], [3.54, 3.05, 15.86], [1.16, 4.4, 16.28], [0.11, 0.62, 16.49], [1.23, 8.11, 16.77], [1.73, 1.71, 17.3], [3.04, 6.23, 17.36], [2.28, 3.5, 17.5], [4.67, 6.49, 18.69], [0.66, 3.76, 18.83], [4.12, 8.29, 18.89], [3.62, 1.88, 19.42], [2.5, 0.4, 19.7], [3.54, 5.59, 19.91], [1.16, 6.94, 20.33], [0.14, 3.16, 20.55], [1.21, 1.63, 20.84], [1.72, 4.21, 21.39], [3.08, 8.8, 21.43], [2.23, 6.02, 21.57], [4.39, 8.92, 22.93], [0.58, 6.38, 22.75], [3.76, 1.5, 23.75], [4.05, 4.15, 23.62], [2.61, 3.26, 24.39], [3.29, 7.7, 23.79], [0.77, 7.91, 25.12], [0.12, 5.98, 24.57], [1.82, 5.09, 24.83], [0.23, 5.96, 27.04], [3.31, 3.16, 26.17], [2.3, 8.73, 26.1], [0.23, 1.31, 38.21], [1.43, 8.05, 38.21], [2.62, 1.31, 38.21], [3.82, 8.05, 38.21], [2.62, 8.79, 36.19], [1.43, 2.06, 36.19], [0.23, 8.79, 36.19], [3.82, 2.06, 36.19], [2.62, 2.81, 34.18], [3.82, 0.57, 34.18], [0.23, 2.81, 34.18], [1.43, 0.57, 34.18], [0.24, 1.39, 32.14], [1.43, 8.12, 32.17], [2.62, 1.4, 32.17], [3.82, 8.12, 32.17], [2.61, 8.95, 30.16], [1.44, 2.22, 30.12], [0.23, 8.92, 30.16], [3.8, 2.22, 30.15], [2.62, 3.01, 27.92], [3.82, 0.77, 28.23], [2.63, 7.52, 28.22], [1.4, 0.8, 28.16], [2.62, 5.8, 38.21], [3.82, 3.56, 38.21], [0.23, 5.8, 38.21], [1.43, 3.56, 38.21], [0.23, 4.31, 36.19], [3.82, 6.55, 36.19], [2.62, 4.31, 36.19], [1.43, 6.55, 36.19], [0.23, 7.3, 34.18], [1.43, 5.05, 34.18], [2.62, 7.3, 34.18], [3.82, 5.05, 34.18], [2.62, 5.87, 32.15], [3.82, 3.63, 32.18], [0.24, 5.87, 32.17], [1.43, 3.63, 32.17], [0.23, 4.43, 30.15], [3.82, 6.69, 30.16], [2.62, 4.41, 30.16], [1.43, 6.68, 30.16], [0.24, 7.56, 28.04], [1.45, 5.19, 28.18], [0.23, 2.96, 28.16], [3.78, 5.23, 28.2]], "largest_force_eV_per_A": 0.059}, "notes_on_the_results": {"known_limit": "The crystals have begun to react or mix, which the values include, where atoms have lost at least half of their shortest bonds to their own crystal and are bonded to the other: 1 O of TeO₂ (from Te to Ni) and 1 Te of TeO₂ (from O to Ni). Against measurements of liquid metals on crystals with a gap, this method's works of separation did worse than predicting no change. They are those of ideal, clean faces, and can be many times the measured ones, above all on diamond, SiC and nitrides.", "warnings": ["The interface has rearranged, moving an atom of O in TeO₂ by 2.4 Å. The work includes that, and another search could end elsewhere."]}, "run_times": ["structure search with the learned potential PET-MAD and D3 (108 atoms): 428 s on 16 vCPUs (Intel Xeon).", "r²SCAN+rVV10 potentials and edges of a bulk crystal in our DFT code (12 atoms): 5 s on 16 vCPUs (AMD EPYC).", "HSE06 band edges of a bulk crystal in our DFT code (12 atoms): 10 s on 16 vCPUs (AMD EPYC).", "r²SCAN+rVV10 relaxation of a slab in our DFT code, 3 runs (48 to 108 atoms): 38 to 1,238 s each on 16 vCPUs (AMD EPYC).", "r²SCAN+rVV10 single point of a slab in our DFT code (108 atoms): 563 s on 60 vCPUs (AMD EPYC).", "r²SCAN+rVV10 single point of a slab in our DFT code, 2 runs (48 to 60 atoms): 44 to 139 s each on 16 vCPUs (AMD EPYC)."]}